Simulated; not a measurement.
{"material": "Ibam Ba₂ZnSb₂(010) on Ia-3 Sc₂O₃(100)", "family": "junctions of semiconductors and insulators", "design": {"substrate": "Sc2O3", "film": "Ba2ZnSb2", "fit": 1}, "method": "One abrupt interface between two stoichiometric slabs in vacuum, at 0 K, with the film strained to the substrate. Indices are on the axes of each space group's standard setting. Each crystal was relaxed beforehand in r²SCAN+rVV10 in VASP. The learned potential PET-MAD ranked its faces and endings, and with D3 chose the arrangement, and but for magnetic metals and some other magnets set the film's thinning and inner displacements and each slab's far face, which DFT holds as they are. r²SCAN+rVV10 in our DFT code (PAW, 480 eV, dipole correction) relaxed up to 6 Å on each side of the interface, and the same atoms of each slab alone, for up to three pairs of endings. The values are those of the pair with the highest work of separation less the cost of its two cuts, which is the potential's less what the bare slabs gain in DFT. Band edges are those of the unstrained bulk crystals in HSE06, plus any spin–orbit shift, lined up by the atoms' potentials in each slab's middle, and followed to the interface along any field there. The spin–orbit shifts of Ba₂ZnSb₂ are from r²SCAN in VASP.", "check_against_measurements": {"summary": "The valence offsets were compared with published measurements on 103 pairs, whatever face was measured, and the conduction offsets on 40, many of them derived from measured gaps. They were 0.91 and 0.93 eV off (root mean square). Half of the valence offsets were within 0.38 eV, but 19 missed by over 1 eV, and the worst by 3.9 eV. Sorted afterwards, those with a face that is said to be made neutral by a partly filled plane, or with a warning of a field, did no better than predicting no change, and those with a gap of over 6 eV were about 1.2 eV off. The work and the dipole are unchecked. About a fifth of the library was added after this comparison: most of its magnets, ordered alloys and semimetals, every crystal of over 24 atoms, and those with Pr, Nd or a noble gas.", "properties": {"valence offset": {"bar": "missed, with a mean error in a change of 0.92 eV, against a bar of 0.35 and 1.76 for predicting no change", "least_change_taken_as_resolved": "0.95 eV"}, "conduction offset": {"bar": "missed, with a mean error in a change of 0.70 eV, against a bar of 0.35 and 1.42 for predicting no change", "least_change_taken_as_resolved": "0.95 eV"}}}, "known_limit": "Our DFT code often warns that a k-mesh, which is shifted off Γ, lacks the crystal's symmetry. For 107 bulk crystals with that warning, the HSE06 gaps were within 0.1 eV of VASP's. Its effect on the slabs is untested.", "warnings": ["Only those faces of Sc₂O₃ that have small cells were tried, so it may have one of lower energy.", "Nothing tests how far the two crystals would react in time, or whether this interface could be grown. Other faces, endings or oxygen contents can give very different values."], "caution": "Some of these results are doubtful; see the notes after them.", "substrate": {"formula": "Sc2O3", "space_group": "Ia-3", "lattice_lengths_A": [9.841, 9.841, 9.841], "face": "(100)", "cells_in_the_ending": 1, "outer_planes_before_relaxing": "O, Sc₂ at 1.2 Å, Sc₂ at 1.5 Å, O₇ at 2.3 Å (the cut goes through a plane of O₈, and leaves it partly filled, with O)", "on_the_relaxed_bare_face": "each element's outermost atom lies at a depth of 0.0 Å for O and 1.2 Å for Sc", "hse06_gap_eV": 5.69, "r2scan_rvv10_gap_without_spin_orbit_coupling_eV": 4.42, "spin_orbit_coupling_included": false, "bare_ionisation_energy_eV": 6.22, "bare_electron_affinity_eV": 0.53}, "film": {"formula": "Ba2ZnSb2", "space_group": "Ibam", "lattice_lengths_A": [7.205, 14.174, 6.968], "face": "(010)", "cells_in_the_ending": 1, "outer_planes_before_relaxing": "Ba₂, Sb₂ at 0.4 Å, Zn₂ at 1.9 Å", "on_the_relaxed_bare_face": "each element's outermost atom lies at a depth of 0.0 Å for Ba, 0.4 Å for Sb and 1.9 Å for Zn", "note": "The lattice lengths are the unstrained crystal's, and the bare levels the strained film's.", "hse06_gap_eV": 0.62, "r2scan_rvv10_gap_without_spin_orbit_coupling_eV": 0.56, "spin_orbit_coupling_included": true, "bare_ionisation_energy_eV": 2.87, "bare_electron_affinity_eV": 2.26}, "fit": "2 cells of Ba₂ZnSb₂(010) on 1 of Sc₂O₃(100), with [10-1] along [001], in 96.9 Å² and 240 atoms; the film is strained by −0.1% and −3.4% in the plane and +1.3% along its normal", "values": {"valence_offset_eV": 4.24, "conduction_offset_eV": -0.83, "work_of_separation_J_per_m2": 1.18, "shortest_distance_across_A": 2.38, "interface_dipole_eV": 0.9, "alignment": "straddling (type I), with the lower conduction edge in Ba₂ZnSb₂ and the higher valence edge in Ba₂ZnSb₂"}, "standard_errors": {}, "definitions": {"valence_offset_eV": "The film's valence edge less the substrate's.", "conduction_offset_eV": "The film's conduction edge less the substrate's.", "work_of_separation_J_per_m2": "The energy to part the interface into two relaxed slabs, with the film still strained.", "shortest_distance_across_A": "The shortest distance between an atom of the substrate and one of the film.", "interface_dipole_eV": "How far joining raises the film's levels against the substrate's, from where a common vacuum level puts them."}, "search": ["the learned potential PET-MAD, with D3's dispersion, relaxed 32 placings of 2 pairs of endings, and has a work of separation of 1.27 J/m² for this one", "Sc₂O₃ ends, before relaxing and in one cell of its face, in O, Sc₂ at 1.2 Å, Sc₂ at 1.5 Å, O₇ at 2.3 Å (the cut goes through a plane of O₈, and leaves it partly filled, with O)", "Ba₂ZnSb₂ ends, before relaxing and in one cell of its face, in Ba₂, Sb₂ at 0.4 Å, Zn₂ at 1.9 Å"], "other_endings": ["in the same DFT with Sc₂O₃ ending in O₂, Sc₂ at 1.2 Å, Sc₂ at 1.5 Å, O₆ at 2.3 Å (the cut goes through a plane of O₈, and leaves it partly filled, with O₂), which ranks 0.28 J/m² behind: valence offset +3.88 eV, conduction offset −1.19 eV, dipole −1.15 eV and work of separation 0.79 J/m², with a bare ionisation energy of 7.90 eV for Sc₂O₃ and Sb–O nearest across (its joined cell's furthest atom, of Ba, moved 1.73 Å; less sure, for a rearranged joined cell)"], "bonding": "shortest distance across 2.38 Å (Ba–O, the film's atom first); contacts within 1.17 times their covalent radii and 0.7 Å of both atoms' shortest: Ba–O 8.3 per nm² at 2.38–2.93 Å, Sb–Sc 6.2 per nm² at 3.00–3.44 Å", "structure": {"cell_A": [[9.841, 0.0, 0.0], [0.0, 9.841, 0.0], [0.0, 0.0, 61.44]], "symbols": "O Sc Sc Sc Sc O O O O O O O O O O O Sc Sc Sc Sc Sc Sc Sc Sc O O O O O O O O O O O O Sc Sc Sc Sc Sc Sc Sc Sc O O O O O O O O O O O O Sc Sc Sc Sc Sc Sc Sc Sc O O O O O O O O O O O O Sc Sc Sc Sc Sc Sc Sc Sc O O O O O O O O O O O O Sc Sc Sc Sc Sc Sc Sc Sc O O O O O O O O O O O O Sc Sc Sc Sc Sc Sc Sc Sc O O O O O O O O O O O O Sc Sc Sc Sc Sc Sc Sc Sc O O O O O O O O O O O Sc Sc Sc Sc O Ba Ba Sb Sb Zn Zn Sb Sb Ba Ba Ba Ba Sb Sb Zn Zn Sb Sb Ba Ba Ba Ba Sb Sb Zn Zn Sb Sb Ba Ba Ba Ba Sb Sb Zn Zn Sb Sb Ba Ba Ba Ba Sb Sb Zn Zn Sb Sb Ba Ba Ba Ba Sb Sb Zn Zn Sb Sb Ba Ba Ba Ba Sb Sb Zn Zn Sb Sb Ba Ba Ba Ba Sb Sb Zn Zn Sb Sb Ba Ba", "substrate_atoms": 160, "positions_from_the_learned_potential_A": [[8.39, 6.14, 6.65], [4.57, 7.18, 7.84], [9.37, 7.32, 7.81], [2.41, 0.12, 8.17], [7.64, 4.93, 8.03], [1.34, 8.16, 8.36], [8.88, 3.5, 8.72], [6.15, 6.56, 8.63], [3.66, 1.53, 8.66], [3.5, 5.94, 8.75], [8.45, 8.69, 8.81], [6.58, 0.97, 8.85], [6.22, 3.91, 9.11], [1.18, 1.06, 9.27], [8.75, 6.11, 9.31], [3.91, 8.7, 8.87], [7.35, 7.49, 10.12], [7.42, 2.4, 9.82], [2.57, 2.32, 10.15], [2.43, 7.29, 10.04], [5.1, 0.45, 9.86], [9.69, 4.53, 10.21], [9.76, 9.53, 10.1], [5.03, 5.15, 10.05], [8.8, 1.18, 11.03], [3.89, 3.72, 11.0], [5.93, 8.7, 10.99], [1.1, 6.07, 10.97], [3.43, 1.04, 11.36], [1.53, 8.73, 11.27], [6.45, 6.02, 11.35], [8.31, 3.84, 11.41], [3.75, 6.43, 11.42], [6.11, 1.56, 11.42], [8.65, 8.36, 11.51], [1.2, 3.4, 11.32], [2.49, 4.91, 12.14], [7.33, 0.06, 12.16], [9.48, 2.44, 12.51], [0.35, 7.39, 12.51], [5.26, 7.39, 12.49], [4.62, 2.43, 12.51], [7.37, 4.92, 12.87], [2.47, 9.83, 12.84], [6.09, 3.4, 13.56], [3.75, 8.32, 13.56], [1.17, 1.52, 13.56], [8.67, 6.44, 13.56], [6.44, 8.78, 13.67], [8.32, 1.07, 13.67], [3.4, 3.85, 13.67], [1.52, 5.99, 13.67], [1.07, 8.67, 14.02], [5.99, 6.09, 14.02], [3.85, 1.17, 14.02], [8.78, 3.75, 14.02], [2.46, 2.46, 14.96], [2.46, 7.38, 14.96], [7.38, 7.38, 14.96], [7.38, 2.46, 14.96], [0.0, 5.27, 14.96], [4.92, 9.49, 14.96], [4.92, 4.57, 14.96], [0.0, 0.35, 14.96], [3.85, 6.09, 15.89], [8.78, 8.67, 15.89], [1.07, 3.75, 15.89], [5.99, 1.17, 15.89], [8.32, 5.99, 16.25], [6.44, 3.85, 16.25], [1.52, 1.07, 16.25], [3.4, 8.78, 16.25], [8.67, 1.52, 16.35], [1.17, 6.44, 16.35], [3.75, 3.4, 16.35], [6.09, 8.32, 16.35], [7.38, 0.0, 17.06], [2.46, 4.92, 17.06], [4.57, 7.38, 17.42], [5.27, 2.46, 17.42], [0.35, 2.46, 17.42], [9.49, 7.38, 17.42], [2.46, 0.0, 17.77], [7.38, 4.92, 17.77], [1.17, 8.32, 18.48], [8.67, 3.4, 18.48], [6.09, 6.44, 18.48], [3.75, 1.52, 18.48], [1.52, 3.85, 18.59], [3.4, 5.99, 18.59], [8.32, 8.78, 18.59], [6.44, 1.07, 18.59], [5.99, 3.75, 18.94], [1.07, 1.17, 18.94], [8.78, 6.09, 18.94], [3.85, 8.67, 18.94], [7.38, 7.38, 19.88], [7.38, 2.46, 19.88], [2.46, 2.46, 19.88], [2.46, 7.38, 19.88], [4.92, 0.35, 19.88], [0.0, 4.57, 19.88], [0.0, 9.49, 19.88], [4.92, 5.27, 19.88], [8.78, 1.17, 20.81], [3.85, 3.75, 20.81], [5.99, 8.67, 20.81], [1.07, 6.09, 20.81], [3.4, 1.07, 21.17], [1.52, 8.78, 21.17], [6.44, 5.99, 21.17], [8.32, 3.85, 21.17], [3.75, 6.44, 21.27], [6.09, 1.52, 21.27], [8.67, 8.32, 21.27], [1.17, 3.4, 21.27], [2.47, 4.89, 21.92], [7.36, 0.03, 21.94], [9.47, 2.47, 22.3], [0.38, 7.41, 22.31], [5.26, 7.39, 22.3], [4.55, 2.43, 22.31], [7.36, 4.94, 22.69], [2.48, 9.79, 22.68], [6.06, 3.43, 23.39], [3.77, 8.29, 23.4], [1.17, 1.48, 23.33], [8.69, 6.46, 23.53], [6.41, 8.84, 23.49], [8.26, 1.13, 23.46], [3.36, 3.79, 23.47], [1.57, 5.98, 23.42], [1.07, 8.65, 23.84], [6.0, 6.13, 23.9], [3.89, 1.12, 23.87], [8.72, 3.79, 23.89], [2.47, 2.34, 24.75], [2.58, 7.31, 24.81], [7.37, 7.61, 24.64], [7.33, 2.52, 24.76], [0.18, 5.28, 24.63], [4.8, 9.42, 24.96], [4.82, 4.56, 24.72], [9.8, 0.37, 24.66], [3.77, 5.9, 25.79], [8.76, 8.77, 25.69], [1.1, 3.72, 25.52], [5.94, 1.11, 26.0], [6.29, 3.94, 26.16], [1.34, 1.09, 26.09], [3.31, 8.72, 26.02], [8.57, 1.59, 26.08], [1.11, 6.39, 26.09], [3.69, 3.26, 26.15], [6.22, 8.26, 26.21], [7.47, 9.78, 26.84], [2.25, 4.86, 26.87], [5.22, 2.58, 27.15], [0.27, 2.48, 27.01], [0.97, 3.95, 28.08], [8.4, 7.19, 54.79], [3.11, 6.81, 54.79], [5.56, 9.26, 54.4], [5.96, 4.73, 54.4], [5.75, 7.0, 52.82], [3.29, 9.46, 52.83], [3.5, 7.2, 51.3], [8.01, 6.8, 51.3], [0.61, 9.23, 50.86], [5.98, 9.69, 50.86], [3.53, 7.24, 47.68], [7.98, 6.76, 47.68], [5.53, 4.3, 47.3], [5.98, 9.7, 47.3], [0.83, 7.0, 45.71], [3.29, 4.54, 45.72], [8.43, 7.24, 44.12], [3.07, 6.76, 44.12], [5.52, 9.22, 43.74], [1.07, 9.7, 43.74], [8.45, 7.24, 40.5], [3.06, 6.76, 40.5], [5.53, 9.22, 40.12], [5.98, 4.78, 40.12], [5.75, 7.0, 38.53], [3.29, 9.46, 38.54], [3.51, 7.24, 36.94], [7.99, 6.76, 36.94], [0.59, 9.22, 36.56], [5.99, 9.7, 36.56], [3.4, 7.26, 33.34], [8.11, 6.89, 33.29], [5.63, 4.51, 32.8], [6.06, 9.63, 33.13], [0.78, 8.0, 30.79], [3.28, 4.66, 31.28], [3.54, 2.57, 29.59], [2.89, 6.76, 29.71], [5.13, 9.42, 30.0], [1.23, 8.7, 27.48], [3.48, 2.27, 54.79], [8.03, 1.88, 54.79], [0.64, 4.34, 54.4], [1.04, 9.65, 54.4], [0.83, 2.08, 52.82], [8.21, 4.54, 52.83], [8.42, 2.28, 51.3], [3.09, 1.87, 51.3], [5.53, 4.31, 50.86], [1.06, 4.77, 50.86], [8.45, 2.32, 47.68], [3.06, 1.84, 47.68], [0.61, 9.22, 47.3], [1.06, 4.78, 47.3], [5.75, 2.08, 45.71], [8.21, 9.46, 45.72], [3.51, 2.32, 44.12], [7.99, 1.84, 44.12], [0.59, 4.3, 43.74], [5.99, 4.78, 43.74], [3.53, 2.32, 40.5], [7.98, 1.84, 40.5], [0.61, 4.3, 40.12], [1.06, 9.7, 40.12], [0.83, 2.08, 38.53], [8.21, 4.54, 38.54], [8.43, 2.32, 36.94], [3.07, 1.84, 36.94], [5.52, 4.3, 36.56], [1.07, 4.78, 36.56], [8.33, 2.37, 33.42], [3.25, 1.94, 33.21], [0.63, 9.46, 32.92], [1.17, 4.66, 33.18], [5.93, 3.04, 30.63], [8.24, 9.7, 31.29], [8.22, 7.72, 29.49], [7.93, 1.76, 29.35], [9.74, 4.65, 30.08], [5.63, 6.25, 27.64]], "relaxed_positions_A": [[8.39, 6.14, 6.65], [4.57, 7.18, 7.84], [9.37, 7.32, 7.81], [2.41, 0.12, 8.17], [7.64, 4.93, 8.03], [1.34, 8.16, 8.36], [8.88, 3.5, 8.72], [6.15, 6.56, 8.63], [3.66, 1.53, 8.66], [3.5, 5.94, 8.75], [8.45, 8.69, 8.81], [6.58, 0.97, 8.85], [6.22, 3.91, 9.11], [1.18, 1.06, 9.27], [8.75, 6.11, 9.31], [3.91, 8.7, 8.87], [7.35, 7.49, 10.12], [7.42, 2.4, 9.82], [2.57, 2.32, 10.15], [2.43, 7.29, 10.04], [5.1, 0.45, 9.86], [9.69, 4.53, 10.21], [9.76, 9.53, 10.1], [5.03, 5.15, 10.05], [8.8, 1.18, 11.03], [3.89, 3.72, 11.0], [5.93, 8.7, 10.99], [1.1, 6.07, 10.97], [3.43, 1.04, 11.36], [1.53, 8.73, 11.27], [6.45, 6.02, 11.35], [8.31, 3.84, 11.41], [3.75, 6.43, 11.42], [6.11, 1.56, 11.42], [8.65, 8.36, 11.51], [1.2, 3.4, 11.32], [2.49, 4.91, 12.14], [7.33, 0.06, 12.16], [9.48, 2.44, 12.51], [0.35, 7.39, 12.51], [5.26, 7.39, 12.49], [4.62, 2.43, 12.51], [7.37, 4.92, 12.87], [2.47, 9.83, 12.84], [6.09, 3.4, 13.56], [3.75, 8.32, 13.56], [1.17, 1.52, 13.56], [8.67, 6.44, 13.56], [6.44, 8.78, 13.67], [8.32, 1.07, 13.67], [3.4, 3.85, 13.67], [1.52, 5.99, 13.67], [1.07, 8.67, 14.02], [5.99, 6.09, 14.02], [3.85, 1.17, 14.02], [8.78, 3.75, 14.02], [2.46, 2.46, 14.96], [2.46, 7.38, 14.96], [7.38, 7.38, 14.96], [7.38, 2.46, 14.96], [0.0, 5.27, 14.96], [4.92, 9.49, 14.96], [4.92, 4.57, 14.96], [0.0, 0.35, 14.96], [3.85, 6.09, 15.89], [8.78, 8.67, 15.89], [1.07, 3.75, 15.89], [5.99, 1.17, 15.89], [8.32, 5.99, 16.25], [6.44, 3.85, 16.25], [1.52, 1.07, 16.25], [3.4, 8.78, 16.25], [8.67, 1.52, 16.35], [1.17, 6.44, 16.35], [3.75, 3.4, 16.35], [6.09, 8.32, 16.35], [7.38, 0.0, 17.06], [2.46, 4.92, 17.06], [4.57, 7.38, 17.42], [5.27, 2.46, 17.42], [0.35, 2.46, 17.42], [9.49, 7.38, 17.42], [2.46, 0.0, 17.77], [7.38, 4.92, 17.77], [1.17, 8.32, 18.48], [8.67, 3.4, 18.48], [6.09, 6.44, 18.48], [3.75, 1.52, 18.48], [1.52, 3.85, 18.59], [3.4, 5.99, 18.59], [8.32, 8.78, 18.59], [6.44, 1.07, 18.59], [5.99, 3.75, 18.94], [1.07, 1.17, 18.94], [8.78, 6.09, 18.94], [3.85, 8.67, 18.94], [7.38, 7.38, 19.88], [7.38, 2.46, 19.88], [2.46, 2.46, 19.88], [2.46, 7.38, 19.88], [4.92, 0.35, 19.88], [0.0, 4.57, 19.88], [0.0, 9.49, 19.88], [4.92, 5.27, 19.88], [8.78, 1.17, 20.81], [3.85, 3.75, 20.81], [5.99, 8.67, 20.81], [1.07, 6.09, 20.81], [3.4, 1.07, 21.17], [1.52, 8.78, 21.17], [6.44, 5.99, 21.17], [8.32, 3.85, 21.17], [3.75, 6.44, 21.27], [6.09, 1.52, 21.27], [8.67, 8.32, 21.27], [1.17, 3.4, 21.27], [2.48, 4.89, 21.94], [7.37, 0.03, 21.95], [9.48, 2.48, 22.32], [0.37, 7.41, 22.33], [5.27, 7.38, 22.33], [4.55, 2.43, 22.33], [7.36, 4.94, 22.72], [2.48, 9.79, 22.7], [6.07, 3.42, 23.38], [3.78, 8.28, 23.4], [1.17, 1.48, 23.34], [8.69, 6.45, 23.53], [6.43, 8.82, 23.49], [8.26, 1.13, 23.46], [3.37, 3.79, 23.48], [1.57, 5.98, 23.43], [1.07, 8.65, 23.84], [6.0, 6.12, 23.89], [3.9, 1.12, 23.86], [8.73, 3.78, 23.88], [2.48, 2.34, 24.8], [2.6, 7.3, 24.83], [7.37, 7.59, 24.67], [7.33, 2.51, 24.78], [0.19, 5.28, 24.65], [4.81, 9.42, 24.97], [4.83, 4.54, 24.76], [9.8, 0.38, 24.68], [3.77, 5.89, 25.79], [8.75, 8.77, 25.68], [1.12, 3.71, 25.53], [5.96, 1.11, 25.97], [6.32, 3.93, 26.13], [1.35, 1.09, 26.09], [3.31, 8.73, 26.01], [8.59, 1.59, 26.07], [1.12, 6.39, 26.09], [3.72, 3.25, 26.17], [6.21, 8.26, 26.21], [7.46, 9.76, 26.86], [2.26, 4.85, 26.91], [5.29, 2.58, 27.19], [0.27, 2.48, 27.03], [0.9, 4.0, 28.07], [8.42, 7.24, 54.81], [3.12, 6.86, 54.81], [5.57, 9.31, 54.42], [5.97, 4.78, 54.42], [5.77, 7.05, 52.85], [3.31, 9.51, 52.85], [3.51, 7.25, 51.32], [8.02, 6.85, 51.32], [0.62, 9.28, 50.88], [5.99, 9.74, 50.88], [3.55, 7.29, 47.71], [7.99, 6.82, 47.71], [5.55, 4.36, 47.32], [5.99, 9.75, 47.33], [0.85, 7.05, 45.73], [3.31, 4.59, 45.74], [8.45, 7.29, 44.14], [3.08, 6.81, 44.14], [5.53, 9.27, 43.76], [1.08, 9.75, 43.76], [8.47, 7.29, 40.53], [3.07, 6.82, 40.53], [5.55, 9.28, 40.14], [5.99, 4.83, 40.15], [5.77, 7.05, 38.55], [3.31, 9.51, 38.56], [3.53, 7.29, 36.97], [8.01, 6.81, 36.96], [0.61, 9.27, 36.58], [6.0, 9.75, 36.58], [3.38, 7.31, 33.36], [8.14, 7.0, 33.35], [5.67, 4.65, 32.73], [6.03, 9.69, 33.13], [0.78, 8.02, 30.81], [3.23, 4.7, 31.3], [3.51, 2.6, 29.61], [2.84, 6.76, 29.71], [5.08, 9.44, 30.01], [1.21, 8.67, 27.49], [3.5, 2.32, 54.81], [8.04, 1.94, 54.81], [0.65, 4.39, 54.42], [1.05, 9.7, 54.42], [0.85, 2.13, 52.85], [8.23, 4.59, 52.85], [8.43, 2.33, 51.32], [3.1, 1.93, 51.32], [5.54, 4.36, 50.88], [1.07, 4.82, 50.88], [8.47, 2.37, 47.71], [3.07, 1.89, 47.71], [0.63, 9.28, 47.32], [1.07, 4.83, 47.33], [5.77, 2.13, 45.73], [8.23, 9.51, 45.74], [3.53, 2.37, 44.14], [8.01, 1.89, 44.14], [0.61, 4.35, 43.76], [6.0, 4.83, 43.76], [3.55, 2.37, 40.53], [7.99, 1.89, 40.53], [0.63, 4.36, 40.14], [1.07, 9.75, 40.15], [0.85, 2.13, 38.55], [8.23, 4.59, 38.56], [8.45, 2.37, 36.97], [3.08, 1.89, 36.96], [5.53, 4.35, 36.58], [1.08, 4.83, 36.58], [8.3, 2.43, 33.46], [3.28, 2.05, 33.28], [0.65, 9.62, 32.83], [1.12, 4.73, 33.18], [5.87, 3.11, 30.62], [8.19, 9.78, 31.28], [8.19, 7.8, 29.46], [7.79, 1.85, 29.28], [9.66, 4.68, 30.08], [5.6, 6.25, 27.71]], "largest_force_eV_per_A": 0.065}, "notes_on_the_results": {"warnings": ["The slab of Sc₂O₃ carries a field, by which its levels are put 0.19 eV lower at the interface than in its middle. The values are less sure for that.", "Sc₂O₃'s bare levels, and so the dipole, are those of its partly filled plane, and may be far from a real surface's. So may the line-up, where the crystals hardly bond.", "The joined cell has rearranged, moving an atom of Ba in Ba₂ZnSb₂ by 2.3 Å, and another search could end elsewhere.", "The crystals have begun to react or mix, and the values include that. These atoms have lost at least half of their shortest bonds to their own crystal, and are bonded to the other: 2 Ba of Ba₂ZnSb₂ (from Sb to O)."]}, "run_times": ["structure search with the learned potential PET-MAD and D3 (240 atoms): 1,304 s on 16 vCPUs (AMD EPYC).", "r²SCAN+rVV10 potentials and edges of a bulk crystal in our DFT code, 2 runs (10 to 40 atoms): 10 s each on 16 vCPUs (AMD EPYC, Intel Xeon).", "HSE06 band edges of a bulk crystal in our DFT code (40 atoms): 41 s on 60 vCPUs (AMD EPYC).", "HSE06 band edges of a bulk crystal in our DFT code (10 atoms): 20 s on 16 vCPUs (AMD EPYC).", "r²SCAN+rVV10 relaxation of a slab in our DFT code, 5 runs (80 to 240 atoms): 117 to 2,973 s each on 16 vCPUs (AMD EPYC, Intel Xeon).", "r²SCAN+rVV10 single point of a slab in our DFT code, 5 runs (80 to 240 atoms): 43 to 504 s each on 16 vCPUs (AMD EPYC, Intel Xeon).", "HSE06 band edges of Sc₂O₃, at listed points and over the zone, in our DFT code (40 atoms): 25 s on 16 vCPUs (AMD EPYC).", "HSE06 band edges of Ba₂ZnSb₂, at listed points and over the zone, in our DFT code (10 atoms): 20 s on 16 vCPUs (AMD EPYC)."]}